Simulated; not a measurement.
{"film": "amorphous In–Ga oxide (In:Ga = 3:1)", "defect": "one F in place of an O", "series": "F atoms in place of O in amorphous In–Ga oxide (In:Ga = 3:1), from site to site", "method": "Plane-wave PAW DFT in our DFT code, at the one k-point (¼, ¼, ¼) and at the film's own fixed lattice. r²SCAN found the structures, with the middle of a smooth cutoff at 330 eV in the searches and then at 540 eV. HSE06, DD-PBE0 and HISS are single points at those structures, at 510 eV. DD-PBE0 has 1/ε∞ = 0.255 of exact exchange, by the film's calculated ε∞, and HISS is a double range-separated hybrid. An even number of electrons was relaxed without spin, and then tested for a lower magnetic state in r²SCAN, but not in the hybrids. \"HSE06, relaxed\" is no single point, but has each structure converged again in HSE06. At each charge DFT relaxed starting structures about the site. Where a first round of those gave a form of the wanted sort, with an even number of electrons, a learned potential proposed more. The lowest form of that sort was taken, which needn't be the lowest in the cell. Where hops were searched, it then settled, step by step, into any lower minimum that it reaches with its charge kept, either over less than 0.2 eV or, if that minimum is no hop away, by a way no higher than its lowest hop. The film wasn't annealed about it. At +1 it's the ion F⁻ at the chosen O's site, or within 2.5 Å of it. At −1, r²SCAN searched for a form that traps two further electrons on metals, of which one lies within 4.2 Å of that site or of the ion. Where there is none, or the level (+1/−1) lies over the conduction edge, it's a shallow donor as far as this search shows, and any such trap is at most metastable. Its starts had the ion at or beside its site, so that form and level are for an ion that has had no time to diffuse away. Parting into a neutral vacancy and a distant ion is often lower, and is estimated apart, where both were calculated. That adds the vacancy's formation energy to that of the added ion that is its cell's lowest in r²SCAN, with no interaction or barrier. Charge 0 wasn't searched, since all three traps of one electron that we tested gave it to the band in a larger cell. A hop moves the defect by over 1.5 Å, or changes which anions are bonded to each other. It keeps its charge all the way, and in r²SCAN has a barrier back of at least 0.15 eV. Ways on which the charge leaves for a band weren't aimed at, and don't count. A move of under 2.5 Å counts only if the ion both loses a metal and gains one. Changing places with an O was hardly searched. A hop may only cross the void that it's in, and leaving that can take several times as much, so the lowest doesn't show how mobile it is. Its hops were aimed at places between the film's atoms. Most leave its own site vacant, though an O may move in. Those by way of a second vacancy, which may be far lower, weren't searched. A hop's barrier is r²SCAN's highest saddle over the start, with no zero-point energy or correction for images. Where it has several, those within 0.1 eV of that one were tested too, and some lower ones, as where its prefactor is large. Its rate adds the waiting time over any of them that lengthens the wait by a quarter or more in some method. An untested one may still be the slowest. A rate is along that one way, and counts no time in any minimum but the start. A hop's end may fall further. A single hop may be undone, so these aren't the activation energies of diffusion. Climbing-image nudged elastic bands (NEBs) ran towards the likeliest neighbouring minima. A saddle was sought at each hump, and any that converged was relaxed down both sides, until saddles, or NEBs with no hump, joined the two ends, or a few rounds had run. The lowest hops found are given, with each sort of end in turn. Rates are from harmonic transition-state theory with quantum modes and no thermal expansion, times Skodje and Truhlar's tunnelling factor for a parabolic barrier. A prefactor is one saddle's rate divided by exp(−barrier/kT), so it includes the zero-point energy, which the barrier leaves out. Every method's rate has r²SCAN's prefactor, in which any other mode within 15 cm⁻¹ of zero counts as 15. The modes are the whole cell's, at the lower cutoff. Structures and charges are r²SCAN's. A way that was still unjoined after a few rounds of NEBs was dropped, unless those put it under every joined hop, in which case more were run. In, Ga and Zn count as bonded to O, F or N within 2.65, 2.35 and 2.5 Å, and to Cl within 0.35 more. Two anions are bonded within 2.1 Å, or 2.3 with Cl. A metal's count of O leaves out an added O₂. Its bond to O is broken or made if it passes that length by 0.15 Å on both sides.", "film's_making": "The film is modelled by 8 cubic, periodic and stoichiometric cells of 180 atoms, with no surface and no hydrogen of their own. A learned potential cooled each from a melt, at 10 K/ps from 1,900 to 700 K, at no pressure. r²SCAN relaxed the cells to zero pressure, though a cube keeps a shear stress of about 1 GPa, and aged them: it put a vacancy (neutral, and +2) or a proton at each O, or a hydride beside each metal atom, relaxed, undid that and relaxed again, and kept any form that was over 0.04 eV lower with no O–O or metal–metal bond. A wider search can still find lower ones. A sputtered or ALD film isn't made so, and its structure may differ.", "known_errors": "At 14 sites of seven such defects in two compositions, r²SCAN's search was repeated with about twice the starts and paths. Two, of F and Cl in an O's place, found lower starts and hadn't ended. Of the others' 14 lowest barriers, eight stayed within 0.05 eV, and six fell, by 3 to 23%, so a lower hop is often missed. Converged again in cells four times as large, in r²SCAN at the lower cutoff, 13 barriers moved by 0.06 eV (root mean square; 4% of their mean), and one of them by about 20%. Another, which moves 26 atoms, didn't converge there. At the same structures, 94 r²SCAN barriers, none of them O₂'s, differed in VASP by 0.05 eV (root mean square; 4% of their mean), and the oxide ion's by 9%. Against the RPA at the same structures, 131 barriers of F, Cl, N₂ and the oxide ion differed by 8% in r²SCAN, 4% in HSE06, 5% in DD-PBE0 and 14% in HISS (root mean squares, over their mean of 1.3 eV). These defects' prefactors weren't tested, and nor was the harmonic approximation.", "lab_check": "We know of no measured barrier or rate that is surely this defect's, so these values are unchecked.", "cell": {"atoms": "In54 Ga18 O108", "side_Å": 13.35, "film's_density_g/cm³": 6.51}, "site": "cell 3, site 144 (In2Ga), an O that was chosen at random, apart from its cell's others", "charges": [{"charge": "+1", "start": {"it_is": "a fluoride ion", "its_anions": [{"atom": "F", "its_metals_(and_how_many_O_each_has)": "Ga at 1.85 Å (3 O), In at 2.33 Å (4 O)", "Bader_charge_e": -0.79}]}, "search": "36 relaxations at neighbouring places, 15 NEBs and 16 saddles, some of which may be the same", "hops": [{"hop": "F changes places with an O", "its_move_Å": 2.72, "its_metals": {"kept": "In", "lost": "Ga", "gained": "InGa"}, "from_its_site_at_the_start_and_the_end_Å": [0.3, 2.7], "an_O_ends_within_1_Å_of_where_it_was": true, "saddles_on_the_way": 3, "film's_change": {"furthest_move": "F by 2.72 Å", "move_over_0.5_Å": "1 F, 1 O and 4 In", "bonds_broken": "6 In–O and 1 Ga–O", "bonds_made": "6 In–O and 1 Ga–O"}, "saddle": {"its_unstable_mode_moves_most": "F", "its_anions": [{"atom": "F", "its_metals_(and_how_many_O_each_has)": "In at 2.09 Å (4 O), In at 2.37 Å (4 O)", "Bader_charge_e": -0.81}], "atoms_within_3.5_Å_of_the_moving_F_xyz": "F 0.00 0.00 0.00; In 0.10 -0.51 -2.02; In 0.14 0.69 2.27; O 1.68 1.42 0.95; O -1.78 -1.39 -0.92; O -1.57 -0.51 1.96; O 0.57 1.63 -2.06; In -2.67 0.28 0.02; Ga 0.96 2.50 -0.49; In -1.43 -2.36 0.99; Ga 2.88 -0.12 0.72; O 0.94 -3.22 -0.35", "imaginary_wavenumber_cm⁻¹": 162}, "end": {"it_is": "a fluoride ion", "its_anions": [{"atom": "F", "its_metals_(and_how_many_O_each_has)": "Ga at 1.90 Å (3 O), In at 2.23 Å (4 O), In at 2.65 Å (5 O)", "Bader_charge_e": -0.8}]}, "end_over_the_start_eV": {"r²SCAN": 0.06, "HSE06": 0.29, "DD-PBE0": 0.29, "HISS": 0.53, "HSE06, relaxed": 0.27}, "barrier_eV": {"r²SCAN": 2.18, "HSE06": 2.4, "DD-PBE0": 2.41, "HISS": 2.73, "HSE06, relaxed": 2.38}, "barrier's_range_across_methods": {"eV": 0.55, "percent_of_their_mean": 23}, "zero-point_change_eV": -0.08, "rates": {"100 °C": {"prefactor_THz": 520.0, "log10_of_the_rate_per_second": {"r²SCAN": -14.7, "HSE06": -17.7, "DD-PBE0": -17.9, "HISS": -22.2, "HSE06, relaxed": -17.5}, "range_in_decades": 7.5}, "250 °C": {"prefactor_THz": 380.0, "log10_of_the_rate_per_second": {"r²SCAN": -6.4, "HSE06": -8.6, "DD-PBE0": -8.7, "HISS": -11.7, "HSE06, relaxed": -8.4}, "range_in_decades": 5.3}, "400 °C": {"prefactor_THz": 340.0, "log10_of_the_rate_per_second": {"r²SCAN": -1.8, "HSE06": -3.5, "DD-PBE0": -3.6, "HISS": -5.9, "HSE06, relaxed": -3.3}, "range_in_decades": 4.1}}}], "barriers_of_the_other_hops_that_were_found,_in_r²SCAN_at_the_lower_cutoff_eV": [2.32, 2.7, 3.27]}], "note_on_the_runs": "A run of rough relaxations has up to four, with the time of all and the steps of the longest.", "run_times": ["rough r²SCAN relaxations of a search, in our DFT code, 10 runs (180 atoms): 422 to 2,022 s each on 4 vCPUs (AMD EPYC, AMD EPYC 9755, Intel Xeon).", "rough r²SCAN bands, with their saddles and descents, in our DFT code, 15 runs (180 atoms): 343 to 3,908 s each on 4 vCPUs (AMD EPYC, AMD EPYC 9755, Intel Xeon).", "r²SCAN saddle search and single point, in our DFT code (180 atoms): 692 s on 8 vCPUs (Intel Xeon).", "single points in HSE06, DD-PBE0, HISS, with the search for lower states, in our DFT code, 2 runs (180 atoms): 44 to 53 s each on one H100.", "HSE06 saddle search and single point, in our DFT code (180 atoms): 31 s on one H100.", "r²SCAN relaxation and single point, in our DFT code (180 atoms): 582 s on 8 vCPUs (Intel Xeon).", "HSE06 relaxation and single point, in our DFT code (180 atoms): 22 s on one H100.", "the whole cell's rough r²SCAN force constants, by finite differences, in our DFT code, 2 runs (180 atoms): 280 to 288 s each on one H100."]}